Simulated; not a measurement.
{"series": "F in conducting carbides, between the sites", "what_changes": "the host", "about": "These values are gathered from the members' own records, and the series may have further members that aren't given here. A pair of members is compared in the methods that have both. The methods disagree on it if two put it in opposite orders, each by more than any stated margin, and it's otherwise too close to tell if one is within that margin. Signs are counted likewise. A percentage is null where the mean size is within the margin. Agreement between methods doesn't show that they're right.", "quantities": [{"quantity": "the static solution energy from the guest's element, in eV", "methods_and_checks": ["The guest's element is taken as F₂ gas. Calculated in VASP, in an ideal crystal, at r²SCAN's structures, which began from learned potentials' searches. The other methods are single points. We found no sound measurement for this sort of guest and host, so these values are unchecked."], "members": [{"member": "TiC", "note": "In its lowest form the guest has taken a host atom's site, and pushed that atom out.", "r²SCAN": -0.91, "r²SCAN+rVV10": -0.91, "PBEsol": -0.81, "RPBE": -0.57}, {"member": "Ti₂AlC", "r²SCAN": -3.21, "r²SCAN+rVV10": -3.32, "PBEsol": -2.99, "RPBE": -2.58}, {"member": "Ti₃SiC₂", "r²SCAN": -2.36, "r²SCAN+rVV10": -2.39, "PBEsol": -1.95, "RPBE": -1.75}, {"member": "VC", "note": "In its lowest form the guest has taken a host atom's site, and pushed that atom out. Its own record lists a doubt.", "r²SCAN+rVV10": -0.09, "PBEsol": 0.19, "RPBE": 0.25}, {"member": "V₂AlC", "r²SCAN": -1.99, "r²SCAN+rVV10": -2.08, "PBEsol": -1.77, "RPBE": -1.4}, {"member": "ZrC", "note": "In its lowest form the guest has taken a host atom's site, and pushed that atom out.", "r²SCAN": -0.91, "r²SCAN+rVV10": -0.93, "PBEsol": -0.65, "RPBE": -0.38}, {"member": "NbC", "note": "In its lowest form the guest has taken a host atom's site, and pushed that atom out. Its own record lists a doubt.", "r²SCAN": 1.25, "r²SCAN+rVV10": 1.25, "PBEsol": 1.61, "RPBE": 1.77}, {"member": "Mo₂C", "r²SCAN": 0.3, "r²SCAN+rVV10": 0.26, "PBEsol": 0.83, "RPBE": 1.12}, {"member": "hexagonal MoC", "r²SCAN": 1.99, "r²SCAN+rVV10": 1.92, "PBEsol": 2.29, "RPBE": 2.7}, {"member": "HfC", "note": "In its lowest form the guest has taken a host atom's site, and pushed that atom out.", "r²SCAN": 0.14, "r²SCAN+rVV10": 0.12, "PBEsol": 0.31, "RPBE": 0.61}, {"member": "TaC", "note": "In its lowest form the guest has taken a host atom's site, and pushed that atom out.", "r²SCAN": 2.57, "r²SCAN+rVV10": 2.56, "PBEsol": 2.88, "RPBE": 3.06}, {"member": "Ta₂AlC", "r²SCAN": -2.38, "r²SCAN+rVV10": -2.47, "PBEsol": -2.17, "RPBE": -1.74}, {"member": "Ta₂C", "r²SCAN": -0.98, "r²SCAN+rVV10": -1.06, "PBEsol": -0.85, "RPBE": -0.3}, {"member": "WC", "r²SCAN": 2.29, "r²SCAN+rVV10": 2.21, "PBEsol": 2.73, "RPBE": 3.05}, {"member": "W₂C", "r²SCAN": -0.09, "r²SCAN+rVV10": -0.17, "PBEsol": 0.42, "RPBE": 0.68}]}, {"quantity": "the static migration barrier in the easiest direction, in eV", "methods_and_checks": ["Calculated in VASP, in an ideal crystal, at r²SCAN's structures, which began from learned potentials' searches. The other methods are single points. We found no sound measurement for this sort of guest and host, so these values are unchecked."], "members": [{"member": "TiC", "note": "In its lowest form the guest has taken a host atom's site, and pushed that atom out. With vacancies in equilibrium, r²SCAN has at most about 10^-21 of the guests as interstitials at 400 °C. Its own record lists a doubt.", "r²SCAN": 4.69, "r²SCAN+rVV10": 4.68, "PBEsol": 4.34, "RPBE": 4.18}, {"member": "Ti₂AlC", "note": "Its own record lists a doubt.", "r²SCAN": 0.94, "r²SCAN+rVV10": 0.98, "PBEsol": 1.01, "RPBE": 0.86}, {"member": "Ti₃SiC₂", "note": "With vacancies in equilibrium, r²SCAN has at most about 10^-1 of the guests as interstitials at 400 °C.", "r²SCAN": 1.17, "r²SCAN+rVV10": 1.18, "PBEsol": 1.13, "RPBE": 1.12}, {"member": "VC", "note": "In its lowest form the guest has taken a host atom's site, and pushed that atom out. With vacancies in equilibrium, r²SCAN has at most about 10^-24 of the guests as interstitials at 400 °C. Its own record lists a doubt.", "r²SCAN": 4.0, "r²SCAN+rVV10": 4.16, "PBEsol": 3.84, "RPBE": 3.49}, {"member": "V₂AlC", "note": "Its own record lists a doubt.", "r²SCAN": 1.54, "r²SCAN+rVV10": 1.56, "PBEsol": 1.39, "RPBE": 1.3}, {"member": "ZrC", "note": "In its lowest form the guest has taken a host atom's site, and pushed that atom out. With vacancies in equilibrium, r²SCAN has at most about 10^-22 of the guests as interstitials at 400 °C.", "r²SCAN": 3.23, "r²SCAN+rVV10": 3.2, "PBEsol": 3.35, "RPBE": 3.27}, {"member": "NbC", "note": "In its lowest form the guest has taken a host atom's site, and pushed that atom out. With vacancies in equilibrium, r²SCAN has at most about 10^-28 of the guests as interstitials at 400 °C. Its own record lists a doubt.", "r²SCAN": 2.11, "r²SCAN+rVV10": 2.07, "PBEsol": 2.22, "RPBE": 2.14}, {"member": "Mo₂C", "r²SCAN": 0.45, "r²SCAN+rVV10": 0.44, "PBEsol": 0.33, "RPBE": 0.3}, {"member": "hexagonal MoC", "note": "With vacancies in equilibrium, r²SCAN has at most about 10^-21 of the guests as interstitials at 400 °C.", "r²SCAN": 2.69, "r²SCAN+rVV10": 2.72, "PBEsol": 2.62, "RPBE": 2.41}, {"member": "HfC", "note": "In its lowest form the guest has taken a host atom's site, and pushed that atom out. With vacancies in equilibrium, r²SCAN has at most about 10^-25 of the guests as interstitials at 400 °C.", "r²SCAN": 2.75, "r²SCAN+rVV10": 2.73, "PBEsol": 2.91, "RPBE": 2.77}, {"member": "TaC", "note": "In its lowest form the guest has taken a host atom's site, and pushed that atom out. With vacancies in equilibrium, r²SCAN has at most about 10^-31 of the guests as interstitials at 400 °C. Its own record lists a doubt.", "r²SCAN": 1.22, "r²SCAN+rVV10": 1.18, "PBEsol": 1.3, "RPBE": 1.22}, {"member": "Ta₂AlC", "note": "Its own record lists a doubt.", "r²SCAN": 1.56, "r²SCAN+rVV10": 1.56, "PBEsol": 1.46, "RPBE": 1.38}, {"member": "Ta₂C", "note": "Its own record lists a doubt.", "r²SCAN": 1.8, "r²SCAN+rVV10": 1.81, "PBEsol": 1.69, "RPBE": 1.6}, {"member": "WC", "note": "With vacancies in equilibrium, r²SCAN has at most about 10^-15 of the guests as interstitials at 400 °C. Its own record lists a doubt.", "r²SCAN": 3.65, "r²SCAN+rVV10": 3.67, "PBEsol": 3.35, "RPBE": 3.26}, {"member": "W₂C", "note": "With vacancies in equilibrium, r²SCAN has at most about 10^-4 of the guests as interstitials at 400 °C.", "r²SCAN": 1.33, "r²SCAN+rVV10": 1.34, "PBEsol": 1.04, "RPBE": 1.09}], "agreement": {"margin": 0.03, "all methods": {"on_each_member's_sign": {"agree": 15, "disagree": 0}, "on_each_pair's_order": {"agree": 98, "disagree": 2, "too_close_to_tell": 5}}, "r²SCAN+rVV10 against r²SCAN": {"on_each_member's_sign": {"agree": 15, "disagree": 0}, "on_each_pair's_order": {"agree": 102, "disagree": 0, "too_close_to_tell": 3}, "mean_difference": 0.01, "mean_absolute_difference_as_percent_of_the_mean_size": 1.4, "mean_absolute_difference_in_changes_between_members_as_percent_of_their_mean_size": 3.3}, "PBEsol against r²SCAN": {"on_each_member's_sign": {"agree": 15, "disagree": 0}, "on_each_pair's_order": {"agree": 100, "disagree": 2, "too_close_to_tell": 3}, "mean_difference": -0.0767, "mean_absolute_difference_as_percent_of_the_mean_size": 6.7, "mean_absolute_difference_in_changes_between_members_as_percent_of_their_mean_size": 13.1}, "RPBE against r²SCAN": {"on_each_member's_sign": {"agree": 15, "disagree": 0}, "on_each_pair's_order": {"agree": 101, "disagree": 1, "too_close_to_tell": 3}, "mean_difference": -0.183, "mean_absolute_difference_as_percent_of_the_mean_size": 8.8, "mean_absolute_difference_in_changes_between_members_as_percent_of_their_mean_size": 14.8}}}, {"quantity": "log₁₀ of a lone interstitial's diffusivity in m²/s, in the fastest direction at 400 °C, by transition-state theory with the guest's own vibrations", "methods_and_checks": ["Calculated in VASP, in an ideal crystal, at r²SCAN's structures, which began from learned potentials' searches. The other methods are single points. We found no sound measurement for this sort of guest and host, so these values are unchecked."], "members": [{"member": "TiC", "note": "In its lowest form the guest has taken a host atom's site, and pushed that atom out. With vacancies in equilibrium, r²SCAN has at most about 10^-21 of the guests as interstitials at 400 °C. Its own record lists a doubt.", "r²SCAN": -41.2, "r²SCAN+rVV10": -42.4, "PBEsol": -38.7, "RPBE": -37.6}, {"member": "Ti₂AlC", "note": "Its own record lists a doubt.", "r²SCAN": -13.4, "r²SCAN+rVV10": -13.7, "PBEsol": -14.0, "RPBE": -12.8}, {"member": "Ti₃SiC₂", "note": "With vacancies in equilibrium, r²SCAN has at most about 10^-1 of the guests as interstitials at 400 °C.", "r²SCAN": -14.8, "r²SCAN+rVV10": -14.9, "PBEsol": -14.2, "RPBE": -14.1}, {"member": "VC", "note": "In its lowest form the guest has taken a host atom's site, and pushed that atom out. With vacancies in equilibrium, r²SCAN has at most about 10^-24 of the guests as interstitials at 400 °C. Its own record lists a doubt.", "r²SCAN": -36.4, "r²SCAN+rVV10": -37.6, "PBEsol": -35.1, "RPBE": -32.5}, {"member": "V₂AlC", "note": "Its own record lists a doubt.", "r²SCAN": -17.8, "r²SCAN+rVV10": -18.0, "PBEsol": -16.7, "RPBE": -16.1}, {"member": "ZrC", "note": "In its lowest form the guest has taken a host atom's site, and pushed that atom out. With vacancies in equilibrium, r²SCAN has at most about 10^-22 of the guests as interstitials at 400 °C.", "r²SCAN": -31.9, "r²SCAN+rVV10": -31.7, "PBEsol": -32.8, "RPBE": -32.2}, {"member": "NbC", "note": "In its lowest form the guest has taken a host atom's site, and pushed that atom out. With vacancies in equilibrium, r²SCAN has at most about 10^-28 of the guests as interstitials at 400 °C. Its own record lists a doubt.", "r²SCAN": -24.1, "r²SCAN+rVV10": -23.9, "PBEsol": -24.9, "RPBE": -24.4}, {"member": "Mo₂C", "r²SCAN": -10.5, "r²SCAN+rVV10": -10.5, "PBEsol": -9.4, "RPBE": -9.5}, {"member": "hexagonal MoC", "note": "With vacancies in equilibrium, r²SCAN has at most about 10^-21 of the guests as interstitials at 400 °C.", "r²SCAN": -26.0, "r²SCAN+rVV10": -26.2, "PBEsol": -26.2, "RPBE": -24.6}, {"member": "HfC", "note": "In its lowest form the guest has taken a host atom's site, and pushed that atom out. With vacancies in equilibrium, r²SCAN has at most about 10^-25 of the guests as interstitials at 400 °C.", "r²SCAN": -28.3, "r²SCAN+rVV10": -28.2, "PBEsol": -29.5, "RPBE": -28.5}, {"member": "TaC", "note": "In its lowest form the guest has taken a host atom's site, and pushed that atom out. With vacancies in equilibrium, r²SCAN has at most about 10^-31 of the guests as interstitials at 400 °C. Its own record lists a doubt.", "r²SCAN": -17.2, "r²SCAN+rVV10": -17.0, "PBEsol": -17.9, "RPBE": -17.2}, {"member": "Ta₂AlC", "note": "Its own record lists a doubt.", "r²SCAN": -18.1, "r²SCAN+rVV10": -18.1, "PBEsol": -17.4, "RPBE": -16.8}, {"member": "Ta₂C", "note": "Its own record lists a doubt.", "r²SCAN": -19.6, "r²SCAN+rVV10": -19.7, "PBEsol": -18.7, "RPBE": -18.1}, {"member": "WC", "note": "With vacancies in equilibrium, r²SCAN has at most about 10^-15 of the guests as interstitials at 400 °C. Its own record lists a doubt.", "r²SCAN": -32.6, "r²SCAN+rVV10": -32.7, "PBEsol": -30.3, "RPBE": -29.7}, {"member": "W₂C", "note": "With vacancies in equilibrium, r²SCAN has at most about 10^-4 of the guests as interstitials at 400 °C.", "r²SCAN": -16.6, "r²SCAN+rVV10": -16.7, "PBEsol": -14.4, "RPBE": -14.8}], "agreement": {"margin": 0.3, "all methods": {"on_each_member's_sign": {"agree": 15, "disagree": 0}, "on_each_pair's_order": {"agree": 96, "disagree": 3, "too_close_to_tell": 6}}, "r²SCAN+rVV10 against r²SCAN": {"on_each_member's_sign": {"agree": 15, "disagree": 0}, "on_each_pair's_order": {"agree": 103, "disagree": 0, "too_close_to_tell": 2}, "mean_difference": -0.187, "mean_absolute_difference_as_percent_of_the_mean_size": 1.2, "mean_absolute_difference_in_changes_between_members_as_percent_of_their_mean_size": 4.1}, "PBEsol against r²SCAN": {"on_each_member's_sign": {"agree": 15, "disagree": 0}, "on_each_pair's_order": {"agree": 99, "disagree": 3, "too_close_to_tell": 3}, "mean_difference": 0.553, "mean_absolute_difference_as_percent_of_the_mean_size": 4.9, "mean_absolute_difference_in_changes_between_members_as_percent_of_their_mean_size": 13.6}, "RPBE against r²SCAN": {"on_each_member's_sign": {"agree": 15, "disagree": 0}, "on_each_pair's_order": {"agree": 99, "disagree": 3, "too_close_to_tell": 3}, "mean_difference": 1.31, "mean_absolute_difference_as_percent_of_the_mean_size": 6.1, "mean_absolute_difference_in_changes_between_members_as_percent_of_their_mean_size": 14.5}}}]}